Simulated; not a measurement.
{"series": "Ordered monolayers: R–SH → RS* + ½ H₂; bare Co(0001); 5.44 molecules per nm²", "what_changes": "the tail", "about": "These values are gathered from the members' own records, and the series may have further members that aren't given here. A pair of members is compared in the methods that have both. The methods disagree on it if two put it in opposite orders, each by more than any stated margin, and it's otherwise too close to tell if one is within that margin. Signs are counted likewise. A percentage is null where the mean size is within the margin. Agreement between methods doesn't show that they're right.", "quantities": [{"quantity": "the energy of the equation, per molecule, in eV", "methods_and_checks": ["Plane-wave PAW DFT in VASP 6.6.1, at 0 K with no vibrations. rev-vdW-DF2 relaxed the structures, and r²SCAN+rVV10, optB88-vdW and BEEF-vdW are single points on those. These calculations missed our marks against measured monolayers, as their changes of work function are off by 69 to 87%, mostly too negative, and their energies are unchecked. A second, harder search of 55 random layers found a packing over 0.1 eV lower for 3 of them, by up to 0.3 eV (16%). It moved their changes of work function, which depend strongly on the packing, by about 0.14 eV (12%) on average, and by up to 1.6 eV."], "members": [{"member": "R = ethyl", "rev-vdW-DF2": -1.77, "r²SCAN+rVV10": -1.77, "optB88-vdW": -1.76, "BEEF-vdW": -1.27}, {"member": "R = butyl", "rev-vdW-DF2": -1.97, "r²SCAN+rVV10": -2.01, "optB88-vdW": -2.04, "BEEF-vdW": -1.43}, {"member": "R = octyl", "rev-vdW-DF2": -2.33, "r²SCAN+rVV10": -2.35, "optB88-vdW": -2.55, "BEEF-vdW": -1.68}, {"member": "R = 11-aminoundecyl", "rev-vdW-DF2": -2.65, "r²SCAN+rVV10": -2.71, "optB88-vdW": -3.0, "BEEF-vdW": -1.92}, {"member": "R = 11-hydroxyundecyl", "rev-vdW-DF2": -2.67, "r²SCAN+rVV10": -2.7, "optB88-vdW": -3.01, "BEEF-vdW": -1.94}, {"member": "R = undec-10-enyl", "rev-vdW-DF2": -2.52, "r²SCAN+rVV10": -2.52, "optB88-vdW": -2.82, "BEEF-vdW": -1.87}, {"member": "R = undecyl", "rev-vdW-DF2": -2.59, "r²SCAN+rVV10": -2.62, "optB88-vdW": -2.91, "BEEF-vdW": -1.86}, {"member": "R = dodecyl", "rev-vdW-DF2": -2.67, "r²SCAN+rVV10": -2.72, "optB88-vdW": -3.03, "BEEF-vdW": -1.95}, {"member": "R = octadecyl", "rev-vdW-DF2": -3.15, "r²SCAN+rVV10": -3.17, "optB88-vdW": -3.73, "BEEF-vdW": -2.34}], "agreement": {"margin": 0.1, "all methods": {"on_each_member's_sign": {"agree": 9, "disagree": 0}, "on_each_pair's_order": {"agree": 26, "disagree": 0, "too_close_to_tell": 10}}, "r²SCAN+rVV10 against rev-vdW-DF2": {"on_each_member's_sign": {"agree": 9, "disagree": 0}, "on_each_pair's_order": {"agree": 29, "disagree": 0, "too_close_to_tell": 7}, "mean_difference": -0.0278, "mean_absolute_difference_as_percent_of_the_mean_size": 1.1, "mean_absolute_difference_in_changes_between_members_as_percent_of_their_mean_size": 5.2}, "optB88-vdW against rev-vdW-DF2": {"on_each_member's_sign": {"agree": 9, "disagree": 0}, "on_each_pair's_order": {"agree": 29, "disagree": 0, "too_close_to_tell": 7}, "mean_difference": -0.281, "mean_absolute_difference_as_percent_of_the_mean_size": 11.4, "mean_absolute_difference_in_changes_between_members_as_percent_of_their_mean_size": 41.9}, "BEEF-vdW against rev-vdW-DF2": {"on_each_member's_sign": {"agree": 9, "disagree": 0}, "on_each_pair's_order": {"agree": 26, "disagree": 0, "too_close_to_tell": 10}, "mean_difference": 0.673, "mean_absolute_difference_as_percent_of_the_mean_size": 27.2, "mean_absolute_difference_in_changes_between_members_as_percent_of_their_mean_size": 24.3}}}, {"quantity": "the change of work function, in eV", "methods_and_checks": ["Plane-wave PAW DFT in VASP 6.6.1, at 0 K with no vibrations. rev-vdW-DF2 relaxed the structures, and r²SCAN+rVV10, optB88-vdW and BEEF-vdW are single points on those. These calculations missed our marks against measured monolayers, as their changes of work function are off by 69 to 87%, mostly too negative, and their energies are unchecked. A second, harder search of 55 random layers found a packing over 0.1 eV lower for 3 of them, by up to 0.3 eV (16%). It moved their changes of work function, which depend strongly on the packing, by about 0.14 eV (12%) on average, and by up to 1.6 eV."], "members": [{"member": "R = ethyl", "rev-vdW-DF2": -1.79, "r²SCAN+rVV10": -1.82, "optB88-vdW": -1.72, "BEEF-vdW": -1.57}, {"member": "R = butyl", "rev-vdW-DF2": -1.67, "r²SCAN+rVV10": -1.69, "optB88-vdW": -1.59, "BEEF-vdW": -1.46}, {"member": "R = octyl", "rev-vdW-DF2": -1.73, "r²SCAN+rVV10": -1.75, "optB88-vdW": -1.68, "BEEF-vdW": -1.52}, {"member": "R = 11-aminoundecyl", "rev-vdW-DF2": -1.59, "r²SCAN+rVV10": -1.65, "optB88-vdW": -1.53, "BEEF-vdW": -1.39}, {"member": "R = 11-hydroxyundecyl", "rev-vdW-DF2": -1.98, "r²SCAN+rVV10": -2.02, "optB88-vdW": -1.92, "BEEF-vdW": -1.74}, {"member": "R = undec-10-enyl", "rev-vdW-DF2": -1.37, "r²SCAN+rVV10": -1.36, "optB88-vdW": -1.32, "BEEF-vdW": -1.17}, {"member": "R = undecyl", "rev-vdW-DF2": -1.73, "r²SCAN+rVV10": -1.75, "optB88-vdW": -1.68, "BEEF-vdW": -1.53}, {"member": "R = dodecyl", "rev-vdW-DF2": -1.77, "r²SCAN+rVV10": -1.8, "optB88-vdW": -1.72, "BEEF-vdW": -1.56}, {"member": "R = octadecyl", "rev-vdW-DF2": -1.78, "r²SCAN+rVV10": -1.79, "optB88-vdW": -1.71, "BEEF-vdW": -1.57}], "agreement": {"margin": 0.3, "all methods": {"on_each_member's_sign": {"agree": 9, "disagree": 0}, "on_each_pair's_order": {"agree": 7, "disagree": 0, "too_close_to_tell": 29}}, "r²SCAN+rVV10 against rev-vdW-DF2": {"on_each_member's_sign": {"agree": 9, "disagree": 0}, "on_each_pair's_order": {"agree": 8, "disagree": 0, "too_close_to_tell": 28}, "mean_difference": -0.0244, "mean_absolute_difference_as_percent_of_the_mean_size": 1.6, "mean_absolute_difference_in_changes_between_members_as_percent_of_their_mean_size": null}, "optB88-vdW against rev-vdW-DF2": {"on_each_member's_sign": {"agree": 9, "disagree": 0}, "on_each_pair's_order": {"agree": 8, "disagree": 0, "too_close_to_tell": 28}, "mean_difference": 0.06, "mean_absolute_difference_as_percent_of_the_mean_size": 3.5, "mean_absolute_difference_in_changes_between_members_as_percent_of_their_mean_size": null}, "BEEF-vdW against rev-vdW-DF2": {"on_each_member's_sign": {"agree": 9, "disagree": 0}, "on_each_pair's_order": {"agree": 7, "disagree": 0, "too_close_to_tell": 29}, "mean_difference": 0.211, "mean_absolute_difference_as_percent_of_the_mean_size": 12.3, "mean_absolute_difference_in_changes_between_members_as_percent_of_their_mean_size": null}}}]}